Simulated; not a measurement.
{"step": "ZrI4* + AlH2* → AlH2I* + ZrI3*", "face": "D0₂₃-ZrAl₃(110)", "method": "r²SCAN+rVV10 single points in two plane-wave PAW programs, our DFT code and VASP 6.6.1 (at 600 eV, mostly on its GW or hard potentials, with real-space projectors and from a rough start in RPBE), on a saddle and the minima on its two sides, as rev-vdW-DF2 made them from a learned potential's path. They share the slab of 84 atoms, the k-mesh and the smearing. Both values are without spin, so that they can be compared. rev-vdW-DF2 found no moment at the saddle, though r²SCAN may have a lower, magnetic state. The minima needn't be the lowest states of the reactants and products, and a star marks what is adsorbed. This tests the programs, and says nothing of the functional's own error.", "bonded": {"before": "Zr to 4 Al and 1 Zr; I to 1 Al (×4); Al to 3 Al and 1 Zr; H to 1 Zr", "top": "Zr to 5 Al and 1 Zr; I to 1 Al (×3); I to 2 Al; Al to 2 Al and 1 Zr; H to 1 Al and 1 Zr", "after": "Zr to 4 Al and 1 Zr; I to 1 Al (×4); Al to 1 Al and 1 Zr; H to 1 Zr"}, "top_above_the_minimum_before_it_eV": {"our DFT code": 0.517, "VASP": 0.517, "difference": "0.000 eV, 0.0% of their mean size"}, "top_above_the_minimum_after_it_eV": {"our DFT code": 0.114, "VASP": 0.118, "difference": "0.004 eV, 3.4% of their mean size"}, "run_times": ["r²SCAN+rVV10 single point on a slab in our DFT code, with a search for lower electronic states, 3 runs (92 atoms): 246 to 386 s each on 16 vCPUs (Intel Xeon)."]}